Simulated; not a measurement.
{"reaction": "MoO2Br2 + SiH(OSiH3)3 → MoO2(Si(OSiH3)3)Br + HBr", "site": "SiH(OSiH3)3 stands for a hydride. The surface is silica.", "what": "Exchange. It breaks Mo–Br and H–Si, and makes Mo–Si and H–Br.", "about": "In area-selective deposition, unwanted growth often starts at a few sites or flaws of the surface that should stay bare. This is one first reaction at such a site, of a precursor, a fragment of one, an inhibitor, a co-reactant or a by-product. The second reactant is a small molecule that stands for one site of a surface, and its other groups only cap the bonds that would go on into the solid. It's free in the gas, so it lacks the solid's stiffness, crowding and neighbouring sites, and a cap that bends round and binds can set a value or a trend. Each molecule is taken as a monomer, though some dimerise, as many of Al's do. The entropies and rates are those of two free molecules, so they don't give a chance of sticking to a surface. The reaction was listed by rule, so the same pair may react faster in another way, and its molecules may never have been made. A complex may be held by a cap, and needn't be the lowest. Formulas show which atoms were joined at the start, and no multiple bonds.", "method": {"program": "PySCF 2.15.1, in Gaussian basis sets with density fitting. Elements beyond Kr have scalar-relativistic core potentials, and lighter ones no relativity.", "search": "The learned potential OrbMol-v2 searched each molecule's shapes, conformers and spins. It sought the path from random guesses with the bonds half made, and by drawing the free molecules together, and followed each saddle down on both sides. Isomers of one complex are taken to interconvert freely.", "structures": "The lowest few forms of each molecule and the lowest path's saddles were relaxed in ωB97X-D3(BJ), in def2-TZVP with def2-SVP on C and H. So were that path's intermediates, and the reactants' complex and the deepest one where the potential binds them by over 34 kJ/mol, in one whole spin. That functional also gave the harmonic vibrations (by finite differences), the dipoles, the Mayer bond orders and the Hirshfeld charges, whose free atoms are spherical, spin-restricted Hartree–Fock ones.", "energies": "Single points on those structures in def2-TZVPD, with no counterpoise correction. ωB97M-V is the main method, and each molecule has the spin that is lowest in it. Open shells are unrestricted, and so is a singlet saddle, pair's complex or molecule with a partly filled d shell, where ωB97X-D3(BJ) finds that lower. Those states were tested for stability only in that functional, from which the others start. The d⁰ molecules of Cr, Ru and Os were tested too, unless a doubt says otherwise, but are taken as open shells only where all four functionals prefer that by 8 kJ/mol or more, since exact exchange favours it. Other singlet molecules are restricted and untested. r²SCAN has no exact exchange, and usually puts barriers too low. Spin–orbit coupling is left out, but for the levels of free O, OH and halogen atoms, which are from separate first-order PBE0 runs in our DFT code.", "thermal_terms": "Ideal gases at 1 bar, of rigid rotors with unscaled harmonic vibrations, each in one conformer. The entropy of modes under about 100 cm⁻¹ is damped by Grimme's formula. All the methods share these terms.", "rates": "Transition-state theory from the free reactants over each saddle, with Eckart's tunnelling. That is in series with their meeting, as hard spheres 5 Å across, and with the products' parting, by detailed balance with such a meeting (or for a single product, with its falling apart at kT/h). They're forward rates, in the limit of high pressure, with any complex in a steady state. An error of 10 kJ/mol changes one eightfold at 300 °C. The shared entropies' error can be tenfold too, and isn't in the spread."}, "known_errors": ["Against measurements on small molecules, ωB97M-V missed three of our five marks. Its reaction enthalpies are off by 7 kJ/mol on average (8%) in 27 cases with no transition metal, which passed, and by 20 (24%) in 14 with one, which missed. Its 16 rates of abstraction are off threefold on average, which passed. Its 12 other rates are off twentyfold, and their changes between like cases by 106%, which missed. The worst are its only two of transition metals: Ti(NMe2)4 with NH3 is ten million times too slow, for no known reason, and Fe(CO)4 with H2, which changes spin, 20,000 times too fast. Its 20 activation energies are off by 7 kJ/mol (42%), which missed. In that order CCSD(T), which lacks that Ti case, is off by 6%, 16%, elevenfold, eightfold and 21%. Four more cases have no calculated rate. Nearly all the rates are of silanes and germanes, and none is of Mo, W, Ru, Rh or Ir, nor of an exchange between centres, a silylation, an addition to an oxo or a transfer of O.", "In 47 random cases with a rate, most of them small, a separate search from other random starts gave one over ten times higher in 1 (2%), by 300,000 times, and over ten times lower in 2.", "DFT refines only the potential's lowest saddle for a stage, unless that fails. ", "No site's model was checked against a measurement on a surface. So a small difference between two sites may be chance."], "molecules": {"MoO2Br2": {"spin": "singlet", "reacting_bonds": ["Mo–Br 2.38 Å, order 1.03"], "charges_e": ["Mo +0.83"], "dipole_D": 1.25, "symmetry_number": 2}, "SiH(OSiH3)3": {"spin": "singlet", "reacting_bonds": ["H–Si 1.47 Å, order 0.97"], "dipole_D": 0.9, "symmetry_number": 3}, "MoO2(Si(OSiH3)3)Br": {"spin": "singlet", "reacting_bonds": ["Mo–Si 2.54 Å, order 0.84"], "charges_e": ["Mo +0.73"], "dipole_D": 1.07, "symmetry_number": 1}, "HBr": {"spin": "singlet", "reacting_bonds": ["H–Br 1.42 Å, order 0.99"], "dipole_D": 0.95, "symmetry_number": 1}}, "reaction_enthalpy_at_298_K_kJ_mol": {"ωB97M-V": 117.0, "PW6B95-D3(BJ)": 119.4, "PBE0-D3(BJ)": 118.1, "r²SCAN-D4": 136.2, "range": "19.2 kJ/mol, 16% of their mean size", "signs": "agree"}, "of_which_zero_point_kJ_mol": -8.6, "reaction_entropy_at_298_K_J_mol_K": -12.4, "ωB97M-V_reaction_free_energy_at_1_bar_kJ_mol": {"100 °C": 122.5, "200 °C": 124.7, "300 °C": 126.9, "400 °C": 129.1}, "paths": [{"whole_spin": "singlet", "tries": 200, "path": "The lowest found. A lower one may exist.", "stages": [{"saddle_between": "the reactants' complex and the products' complex, by descents on the potential, whose saddle is like this one", "imaginary_mode_cm-1": "327i", "enthalpy_over_the_free_reactants_at_298_K_kJ_mol": {"ωB97M-V": 155.8, "PW6B95-D3(BJ)": 142.5, "PBE0-D3(BJ)": 137.0, "r²SCAN-D4": 149.0, "range": "18.8 kJ/mol, 13% of their mean size", "signs": "agree"}, "of_which_zero_point_kJ_mol": -4.0, "entropy_at_298_K_J_mol_K": -200.7, "parting": ["Mo–Br 2.80 Å, order 0.53", "H–Si 2.04 Å, order 0.10"], "forming": ["Mo–Si 2.65 Å, order 0.72", "H–Br 1.56 Å, order 0.58"], "other_bonds_between_the_two": ["Mo–H 2.03 Å, order 0.19", "Mo–H 2.39 Å, order 0.15"], "charge_on_the_first_reactants_atoms_e": -0.1, "structure_Å": "Mo 0.00 0.00 0.00; Br -2.65 0.80 0.36; Br -0.55 0.30 -2.36; O 0.69 1.37 0.63; O 1.16 -1.22 0.04; Si 2.65 -1.21 2.69; H 3.08 -0.08 1.83; H 3.35 -1.13 4.00; H 2.93 -2.51 2.05; O 1.03 -1.07 3.03; Si -0.41 -1.20 2.33; H -1.62 0.02 1.23; O -1.54 -0.67 3.36; Si -1.71 0.65 4.35; H -3.16 0.87 4.54; H -1.04 0.38 5.64; H -1.09 1.82 3.69; O -0.78 -2.71 1.85; Si -1.17 -3.14 0.31; H -1.40 -1.88 -0.47; H -0.09 -3.93 -0.32; H -2.45 -3.88 0.32"}], "lowest_complexes_found": [{"what": "the reactants' complex", "enthalpy_over_the_free_reactants_at_298_K_kJ_mol": {"ωB97M-V": -32.4, "PW6B95-D3(BJ)": -34.6, "PBE0-D3(BJ)": -28.7, "r²SCAN-D4": -24.2, "range": "10.4 kJ/mol, 35% of their mean size", "signs": "agree"}, "entropy_at_298_K_J_mol_K": -190.4, "parting": ["Mo–Br 2.42 Å, order 1.01", "H–Si 1.47 Å, order 0.99"], "forming": ["Mo–Si 3.48 Å, order 0.00", "H–Br 4.17 Å, order 0.00"], "other_bonds_between_the_two": ["Mo–O 2.44 Å, order 0.17"], "charge_on_the_first_reactants_atoms_e": 0.02}]}], "rates": {"°C": [100, 200, 300, 400], "log10_rate_constant_cm3_per_molecule_and_s": {"ωB97M-V": [-38.7, -33.9, -30.8, -28.5], "PW6B95-D3(BJ)": [-36.9, -32.5, -29.6, -27.5], "PBE0-D3(BJ)": [-36.1, -31.9, -29.1, -27.1], "r²SCAN-D4": [-37.8, -33.2, -30.2, -28.0], "range": [2.6, 2.0, 1.7, 1.4]}, "ωB97M-V_log10_chance_per_collision": [-29.0, -24.3, -21.2, -19.0], "ωB97M-V_limited_at_300_°C_by": "a saddle", "ωB97M-V_tunnelling_factor_at_the_highest_saddle": [1.1, 1.0, 1.0, 1.0]}, "doubts": ["Some of these results are doubtful; see the notes after them."], "notes_on_the_results": {"doubts": ["The highest saddle is also held by another of the model's groups (Mo–H 2.39 Å, order 0.15). Unless that is a neighbouring group of the site itself, a surface may not offer it, so the saddle may lie too low.", "In ωB97X-D3(BJ) MoO2(Si(OSiH3)3)Br has a singlet form at least 57 kJ/mol lower, in which a new O–Si bond has formed, so it may not last."]}, "run_times": ["search over shapes, conformers and spins, with the learned potential OrbMol-v2, 4 runs (2 to 20 atoms): 14 to 101 s each on 4 vCPUs (AMD EPYC, Intel Xeon).", "ωB97X-D3(BJ) relaxations and vibrations, and single points in four functionals, in PySCF, 2 runs (5 to 17 atoms): 280 to 1,118 s each on 8 vCPUs (AMD EPYC).", "ωB97X-D3(BJ) relaxations and vibrations, and single points in four functionals, in PySCF (20 atoms): 4,229 s on 32 vCPUs (AMD EPYC).", "ωB97X-D3(BJ) relaxations and vibrations, and single points in four functionals, in PySCF (2 atoms): 10 s on 4 vCPUs (AMD EPYC).", "search for a reaction's path, with the learned potential OrbMol-v2, 2 runs (22 atoms): 658 to 664 s each on 16 vCPUs (AMD EPYC, Intel Xeon).", "ωB97X-D3(BJ) saddle search and vibrations, and single points in four functionals, in PySCF (22 atoms): 3,174 s on 32 vCPUs (AMD EPYC).", "ωB97X-D3(BJ) relaxation of a complex, its vibrations, and single points in four functionals, in PySCF (22 atoms): 4,699 s on 32 vCPUs (AMD EPYC)."]}